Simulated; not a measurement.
{"capacitor": "A film of wurtzite AlN (0001), 8 cation planes thick, at the polar bulk's lattice, between N-ended HfN(111) electrodes", "model": "It's a periodic stack at 0 K, which starts as one domain with abrupt, coherent interfaces, though the search may move their outermost anions. One slab of the electrode joins the film's top to the next image's bottom, which shorts the capacitor. The cell's area is 8.3 Å², each plane has 1 of the film's cations, and the electrodes are strained onto it. Unless a change is named, the film starts stoichiometric, in whole bilayers. Polarisation is counted from the flat, layered form's, so it points to the metal-polar face.", "method": "Plane-wave PAW DFT in VASP 6.6.1 at 520 eV, with 16 irreducible k-points, Gaussian smearing of 0.15 eV and no spin. For each face the learned potential PET-MAD proposed structures, from a basin-hopping search of the registry and the outermost atoms' places, at one orientation of the electrode. Where it found several low ones, they were ranked by three DFT steps each, in a film of 6 cation planes whose middle was held as in the bulk. The whole stack's atoms and its third cell vector were then relaxed in r²SCAN+rVV10, with PET-MAD proposing the steps. Every other method is a single point on that structure. A barrier is the distance from the Fermi level to the film's band edge, extrapolated to its outermost cations along the straight line of the electrostatic potential at its middle's atoms, whose slope is the field. In a polar (001) fluorite that line is fitted with a tail from each face, which falls to 31% a plane, so its field is the one that the middle would have without the faces' distortions. r²SCAN+rVV10's edges are those of a crystal that repeats the film's middle, on a Γ-centred mesh and without spin–orbit coupling. Each other method's edges are those, moved by its difference from r²SCAN+rVV10 in the bulk. r²SCAN+rVV10, PBEsol, LDA and RPBE, whose gaps are too small, are each self-consistent in the whole stack, as is TASK, whose gap is wider. The values with HSE06's edges keep r²SCAN+rVV10's potential and Fermi level in the stack. Here HSE06 is also self-consistent in the whole stack, electrode included, on a coarser mesh of 6 irreducible k-points. Its difference from r²SCAN+rVV10 on that mesh is added to r²SCAN+rVV10's values on the usual one. A hybrid isn't reliable in metals, so neither HSE06 value is a reference for the other. As a second code, Quantum ESPRESSO 7.5 repeats PBEsol on the same structure and k-points, with PseudoDojo's norm-conserving pseudopotentials at 84 Ry.", "known_errors": "These ideal interfaces miss our marks against measured ones, which are rough, oxidised and full of defects. Our 52 barriers with HSE06's edges are a mean of 0.6 eV (28%) off, counting three that we couldn't calculate as wholly wrong, and their changes between electrodes 0.47 eV (94%), with 71% of signs right. In GaN the Fermi level always came out too near the valence band, by up to 1.2 eV. In our own tests, HSE06 in the whole stack differed from its edges alone by a mean of 0.15 eV, and by up to 0.7 (25%). An electrode twice as thick moved two stacks' barriers by up to 0.07 eV (3%), and Quantum ESPRESSO matched VASP's PBEsol barriers to a mean of 0.01 eV (under 1%). Faces of nearly the same energy can have very different barriers, and the search can miss a lower one. Between HfO₂, Hf₀.₅Zr₀.₅O₂ and ZrO₂ on one electrode, beyond the usual shift between those films, 30% of the barriers differed by over 0.25 eV (14% of their mean), and the worst by 2.5 eV, which can reverse the change on switching. So such a difference may come from the face that was found, and not from the film or electrode.", "numerical_checks": "The relaxation took 5 DFT points, and left a largest force of 0.012 eV/Å. A single point with spin ended with no moment over 0.05 µB. A finer k-mesh moves PBEsol's barriers by up to 0.019 eV (0.5% of its gap), and the voltage across the film from 1.573 to 1.605 V (by 2%).", "the_film's_bulk": {"lattice": "stress-free", "atoms_in_its_cell": 4, "that_cell's_r²SCAN+rVV10_edges_A": [3.101, 3.101, 4.968], "angles_deg": [90.0, 90.0, 120.0], "gaps_eV": {"r²SCAN+rVV10": 4.93, "PBEsol": 4.22, "LDA": 4.32, "RPBE": 4.34, "TASK": 6.01, "HSE06": 5.67}, "the_polar_phase's_r²SCAN+rVV10_polarisation_across_the_film_uC_per_cm2": 135.2, "its_PBEsol_optical_permittivity": 4.7}, "the_electrodes": {"crystal": "rock-salt HfN", "face": "N-ended HfN(111)", "r²SCAN+rVV10_bulk_a_b_c_A": [4.513, 4.513, 4.513], "principal_strains_to_fit_the_film_percent": [-2.8, -2.8], "atomic_planes": 11, "atoms_in_its_first_plane": {"N": 1}}, "outcome_polarised_upwards": "It stays polar, with 103% of the bulk's polarisation across its middle.", "barriers_at_the_bottom_and_top_eV": {"HSE06's edges on r²SCAN+rVV10's line-up": {"for_electrons": [1.14, 2.79], "for_holes": [4.57, 2.92]}, "r²SCAN+rVV10": {"for_electrons": [1.04, 2.69], "for_holes": [3.92, 2.27]}, "PBEsol": {"for_electrons": [0.79, 2.37], "for_holes": [3.47, 1.89]}, "LDA": {"for_electrons": [0.9, 2.49], "for_holes": [3.45, 1.87]}, "RPBE": {"for_electrons": [0.81, 2.38], "for_holes": [3.57, 2.0]}, "TASK": {"for_electrons": [1.62, 3.39], "for_holes": [4.43, 2.66]}, "HSE06 in the whole stack": {"for_electrons": [1.11, 2.79], "for_holes": [4.6, 2.92]}, "PBEsol in Quantum ESPRESSO": {"for_electrons": [0.77, 2.35], "for_holes": [3.47, 1.9]}}, "upward_field_in_the_film_MV_per_cm": {"r²SCAN+rVV10": 9.4, "PBEsol": 9.0, "LDA": 9.1, "RPBE": 9.0, "TASK": 10.1, "HSE06 in the whole stack": 9.6, "PBEsol in Quantum ESPRESSO": 9.0}, "barriers_on_the_coarser_mesh_eV": {"r²SCAN+rVV10": {"for_electrons": [0.92, 2.52], "for_holes": [4.04, 2.44]}, "HSE06": {"for_electrons": [0.99, 2.62], "for_holes": [4.72, 3.09]}}, "run_times": ["search for an interface's structure with the learned potential PET-MAD, 2 runs (19 atoms): 77 to 78 s each on 32 vCPUs (Intel Xeon).", "first relaxation of a capacitor with the learned potential PET-MAD, 5 runs (23 to 27 atoms): 10 to 15 s each on 8 vCPUs (AMD EPYC, Intel Xeon).", "PBEsol single points of a capacitor, and of a crystal that repeats its film's middle, in Quantum ESPRESSO (27 atoms): 158 s on 32 vCPUs (AMD EPYC)."]}